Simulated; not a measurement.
{"formula": "Na6IrO6", "space_group": "R-3", "property": "altermagnetism and spin splitting", "method": {"name": "r²SCAN", "program": "dft", "known_error": "Its classing of a given order agreed with a second analysis for all 137 antiferromagnets in our tests, so it is as sure as the calculated order and structure."}, "notes": ["In the calculated order, spins are opposed in all of the Ir–Ir pairs at 5.66 Å and in none at 7.07 Å. The real crystal's pattern can be another.", "The values leave out spin–orbit coupling.", "The remaining notes are on the crystal's structure and ground state.", "With spin–orbit coupling a gap in r²SCAN is usually too narrow, so it needn't be nearer the real one than the gap without.", "The magnetic orders were compared without spin–orbit coupling, which is strong on Ir, and can change which is lowest.", "r²SCAN can choose the wrong magnetic order, or give one to a crystal that really has none."], "caution": "The crystal's structure or ground state is in some doubt; see the notes after the results.", "structure": {"cell": {"a": 8.842, "c": 7.336}, "sites": [["Na", "18f", 0.0483, 0.2617, 0.6696], ["Ir", "3a", 0, 0, 0], ["O", "18f", 0.0448, 0.1982, 0.1567]], "relaxed_in": "r²SCAN", "starting_structure": "a guess, made by putting other elements into another crystal's structure, and relaxing or resizing it with learned potentials"}, "values": {"is_altermagnet": false, "largest_spin_moment_within_a_sphere_μB": 1.22}, "ground_state": {"method": "r²SCAN", "program": "dft", "energy_above_hull_meV_per_atom": 0, "magnetic_order": "antiferromagnetic"}, "notes_on_the_results": {"notes": ["It isn't an altermagnet, since a translation takes one spin's atoms to the other's, which makes the two spins' bands the same at every k-point. None of the orders that were searched is one.", "The remaining notes are on the crystal's structure and ground state.", "Without a U, the gap in r²SCAN of a compound with moments on an open d shell can be several times too narrow."]}}